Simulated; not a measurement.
{"formula": "La4SiTe3", "space_group": "P2/c", "property": "Bader charges", "method": {"name": "r²SCAN+rVV10, with Bader's analysis of the density", "program": "our DFT code", "known_error": "In our tests on over 100 crystals, our DFT code's and VASP's mean charges of an element differed by 0.01 e in the median, and by about 0.3 e at most, in perchlorates, where our DFT code's match a calculation with all the electrons."}, "notes": ["A Bader charge is not an oxidation state: in a salt it's usually smaller, and in an alloy it also counts how the atoms share the space.", "Our own script averages the atoms' charges, and gives any maximum of the density on a bond between two like atoms of a non-metal or metalloid to those atoms.", "Electrons between the atoms, as in an electride, count as an atom's unless the density has a maximum there.", "The values leave out spin–orbit coupling."], "structure": {"cell": {"a": 7.911, "b": 9.084, "c": 7.812, "beta": 109.37}, "sites": [["La", "4g", 0.2275, 0.1134, 0.0007], ["La", "4g", 0.2371, 0.3579, 0.4846], ["Si", "2e", 0, 0.1255, 0.25], ["Te", "2e", 0, 0.623, 0.25], ["Te", "2f", 0.5, 0.3782, 0.25], ["Te", "2f", 0.5, 0.8747, 0.25]], "relaxed_in": "r²SCAN+rVV10", "starting_structure": "a guess, made by putting other elements into another crystal's structure, and relaxing or resizing it with learned potentials"}, "values": {"mean_charges_e": {"La": 1.53, "Si": -1.99, "Te": -1.38}, "mean_basin_volumes_Å3": {"La": 24.6, "Si": 37.6, "Te": 43.0}}, "ground_state": {"method": "r²SCAN+rVV10", "program": "our DFT code", "energy_above_hull_meV_per_atom": 1, "magnetic_order": "none"}, "run_times": {"this_property": ["Our DFT code, r²SCAN+rVV10 single point with Bader charges (16 atoms, 180 k-points): 51 s on 16 vCPUs (AMD EPYC)."]}}